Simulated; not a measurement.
{"reaction": "Ir(acac)(cod) + HCl → IrH(acac)(cod)Cl", "what": "Oxidative addition in the gas: the metal inserts into the Cl–H bond of HCl.", "abbreviations": {"acac": "acetylacetonate, C5H7O2", "cod": "1,5-cyclooctadiene, C8H12"}, "about": "One reaction of two uncharged molecules in the gas. The first is a precursor for atomic layer or chemical vapour deposition, a fragment of one or the product of its earlier exchanges, and the other a co-reactant, etchant, by-product or radical that it may meet. Such reactions run where doses overlap, and are only analogues of those on a surface. The reaction was listed by rule, so the same pair may react faster in another way, and its molecules may never have been made. Each is taken as a monomer, though some, such as BH3 and many of Al's, dimerise. Formulas show which atoms are joined, and no multiple bonds.", "method": {"program": "PySCF 2.15.1, in Gaussian basis sets with density fitting. Elements beyond Kr have scalar-relativistic core potentials, and lighter ones no relativity.", "search": "The learned potential OrbMol-v2 searched each molecule's shapes, conformers and spins. It sought the path from random guesses with the bonds half made, and by drawing the free molecules together, and followed each saddle down on both sides. Isomers of one complex are taken to interconvert freely.", "structures": "The lowest few forms of each molecule and the lowest path's saddles were relaxed in ωB97X-D3(BJ), in def2-TZVP with def2-SVP on C and H. So were that path's intermediates, and the reactants' complex and the deepest one where the potential binds them by over 34 kJ/mol, in one whole spin. That functional also gave the harmonic vibrations (by finite differences), the dipoles, the Mayer bond orders and the Hirshfeld charges, whose free atoms are spherical, spin-restricted Hartree–Fock ones.", "energies": "Single points on those structures in def2-TZVPD, with no counterpoise correction. ωB97M-V is the main method, and each molecule has the spin that is lowest in it. Open shells are unrestricted, and so is a singlet saddle, pair's complex or molecule with a partly filled d shell, where ωB97X-D3(BJ) finds that lower. Those states were tested for stability only in that functional, from which the others start. The d⁰ molecules of Cr, Ru and Os were tested too, unless a doubt says otherwise, but are taken as open shells only where all four functionals prefer that by 8 kJ/mol or more, since exact exchange favours it. Other singlet molecules are restricted and untested. r²SCAN has no exact exchange, and usually puts barriers too low. Spin–orbit coupling is left out, but for the levels of free O, OH and halogen atoms, which are from separate first-order PBE0 runs in our DFT code.", "thermal_terms": "Ideal gases at 1 bar, of rigid rotors with unscaled harmonic vibrations, each in one conformer. The entropy of modes under about 100 cm⁻¹ is damped by Grimme's formula. All the methods share these terms.", "rates": "Transition-state theory from the free reactants over each saddle, with Eckart's tunnelling. That is in series with their meeting, as hard spheres 5 Å across, and with the products' parting, by detailed balance with such a meeting (or for a single product, with its falling apart at kT/h). They're forward rates, in the limit of high pressure, with any complex in a steady state. An error of 10 kJ/mol changes one eightfold at 300 °C. The shared entropies' error can be tenfold too, and isn't in the spread."}, "known_errors": ["Against measurements on small molecules, ωB97M-V missed three of our five marks. Its reaction enthalpies are off by 7 kJ/mol on average (8%) in 27 cases with no transition metal, which passed, and by 20 (24%) in 14 with one, which missed. Its 16 rates of abstraction are off threefold on average, which passed. Its 12 other rates are off twentyfold, and their changes between like cases by 106%, which missed. The worst are its only two of transition metals: Ti(NMe2)4 with NH3 is ten million times too slow, for no known reason, and Fe(CO)4 with H2, which changes spin, 20,000 times too fast. Its 20 activation energies are off by 7 kJ/mol (42%), which missed. In that order CCSD(T), which lacks that Ti case, is off by 6%, 16%, elevenfold, eightfold and 21%. Four more cases have no calculated rate. Nearly all the rates are of silanes and germanes, and none is of Mo, W, Ru, Rh or Ir, nor of an exchange between centres, a silylation, an addition to an oxo or a transfer of O.", "In 47 random cases with a rate, most of them small, a separate search from other random starts gave one over ten times higher in 1 (2%), by 300,000 times, and over ten times lower in 2.", "DFT refines only the potential's lowest saddle for a stage, unless that fails. "], "molecules": {"Ir(acac)(cod)": {"spin": "singlet", "charges_e": ["Ir +0.20"], "dipole_D": 1.87, "symmetry_number": 2}, "HCl": {"spin": "singlet", "reacting_bonds": ["Cl–H 1.28 Å, order 0.99"], "charges_e": ["Cl -0.13"], "dipole_D": 1.26, "symmetry_number": 1}, "IrH(acac)(cod)Cl": {"spin": "singlet", "reacting_bonds": ["Ir–Cl 2.35 Å, order 0.82", "Ir–H 1.56 Å, order 0.85"], "charges_e": ["Ir +0.30"], "dipole_D": 5.02, "symmetry_number": 1}}, "the_parted_bond_in_the_product": "Cl–H 2.67 Å, order 0.00", "reaction_enthalpy_at_298_K_kJ_mol": {"ωB97M-V": -61.0, "PW6B95-D3(BJ)": -50.3, "PBE0-D3(BJ)": -55.9, "r²SCAN-D4": -69.5, "range": "19.2 kJ/mol, 32% of their mean size", "signs": "agree"}, "of_which_zero_point_kJ_mol": 15.1, "reaction_entropy_at_298_K_J_mol_K": -150.9, "ωB97M-V_reaction_free_energy_at_1_bar_kJ_mol": {"100 °C": -4.5, "200 °C": 10.9, "300 °C": 26.2, "400 °C": 41.5}, "paths": [{"whole_spin": "singlet", "tries": 208, "path": "The lowest found. A lower one may exist.", "stages": [{"saddle_between": "the reactants' complex and the product, by descents in DFT", "imaginary_mode_cm-1": "535i", "enthalpy_over_the_free_reactants_at_298_K_kJ_mol": {"ωB97M-V": 34.0, "PW6B95-D3(BJ)": 33.5, "PBE0-D3(BJ)": 21.9, "r²SCAN-D4": 7.9, "range": "26.1 kJ/mol, 107% of their mean size", "signs": "agree"}, "of_which_zero_point_kJ_mol": 3.8, "entropy_at_298_K_J_mol_K": -148.0, "parting": ["Cl–H 1.65 Å, order 0.38"], "forming": ["Ir–Cl 2.63 Å, order 0.48", "Ir–H 1.63 Å, order 0.54"], "charge_on_the_first_reactants_atoms_e": 0.19, "structure_Å": "Ir 0.00 0.00 0.00; C -3.91 2.00 0.35; H -3.57 2.97 0.72; H -4.74 2.14 -0.36; H -4.26 1.42 1.21; C -2.74 1.27 -0.27; O -1.72 1.17 0.48; C -2.85 0.78 -1.58; H -3.80 0.94 -2.09; C -1.85 0.14 -2.33; C -2.12 -0.26 -3.75; H -1.34 0.16 -4.40; H -2.06 -1.35 -3.83; H -3.11 0.08 -4.10; O -0.67 -0.15 -1.93; C 0.82 -0.55 1.91; H 0.02 -1.05 2.46; C 0.77 0.85 1.82; H -0.10 1.34 2.27; C 2.00 1.72 1.61; H 1.89 2.64 2.20; H 2.88 1.21 2.02; C 2.20 2.06 0.13; H 3.26 2.26 -0.11; H 1.66 3.00 -0.11; C 1.64 0.98 -0.78; H 1.42 1.32 -1.80; C 1.93 -0.43 -0.64; H 1.93 -1.00 -1.58; C 2.86 -0.98 0.44; H 3.64 -0.24 0.67; H 3.40 -1.86 0.05; C 2.09 -1.38 1.71; H 1.77 -2.43 1.62; H 2.72 -1.31 2.61; Cl -1.54 -2.09 0.40; H -0.01 -1.63 0.00"}], "lowest_complexes_found": [{"what": "the reactants' complex", "enthalpy_over_the_free_reactants_at_298_K_kJ_mol": {"ωB97M-V": -32.1, "PW6B95-D3(BJ)": -33.0, "PBE0-D3(BJ)": -40.8, "r²SCAN-D4": -46.2, "range": "14.1 kJ/mol, 37% of their mean size", "signs": "agree"}, "entropy_at_298_K_J_mol_K": -130.2, "parting": ["Cl–H 1.33 Å, order 0.77"], "forming": ["Ir–Cl 3.44 Å, order 0.13", "Ir–H 2.13 Å, order 0.16"], "charge_on_the_first_reactants_atoms_e": 0.1}]}], "rates": {"°C": [100, 200, 300, 400], "log10_rate_constant_cm3_per_molecule_and_s": {"ωB97M-V": [-18.9, -17.7, -17.0, -16.4], "PW6B95-D3(BJ)": [-18.8, -17.7, -16.9, -16.4], "PBE0-D3(BJ)": [-17.2, -16.4, -15.9, -15.5], "r²SCAN-D4": [-15.2, -14.8, -14.6, -14.4], "range": [3.7, 2.9, 2.4, 2.0]}, "ωB97M-V_log10_chance_per_collision": [-9.4, -8.4, -7.6, -7.1], "ωB97M-V_limited_at_300_°C_by": "a saddle", "ωB97M-V_tunnelling_factor_at_the_highest_saddle": [1.2, 1.1, 1.1, 1.1]}, "doubts": ["A single product has to lose its energy in collisions, so at a reactor's low pressure the rate can be far lower, or the product may fall apart in another way."], "run_times": ["search over shapes, conformers and spins, with the learned potential OrbMol-v2, 2 runs (35 to 37 atoms): 185 to 263 s each on 16 vCPUs (AMD EPYC).", "ωB97X-D3(BJ) relaxations and vibrations, and single points in four functionals, in PySCF, 2 runs (35 to 37 atoms): 6,619 to 8,415 s each on 16 vCPUs (AMD EPYC).", "search over shapes, conformers and spins, with the learned potential OrbMol-v2 (2 atoms): 10 s on 4 vCPUs (AMD EPYC).", "ωB97X-D3(BJ) relaxations and vibrations, and single points in four functionals, in PySCF (2 atoms): 8 s on 4 vCPUs (AMD EPYC).", "search for a reaction's path, with the learned potential OrbMol-v2, 2 runs (37 atoms): 1,094 to 1,770 s each on 16 vCPUs (AMD EPYC, Intel Xeon).", "ωB97X-D3(BJ) saddle search and vibrations, and single points in four functionals, in PySCF (37 atoms): 15,817 s on 16 vCPUs (AMD EPYC).", "ωB97X-D3(BJ) relaxation of a complex, its vibrations, and single points in four functionals, in PySCF (37 atoms): 9,620 s on 16 vCPUs (AMD EPYC)."]}